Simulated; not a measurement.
{"formula": "Er2SiAt2", "space_group": "P-3m1", "property": "band gap", "method": {"name": "HSE06, without phonons or spin–orbit coupling", "program": "our DFT code", "known_error": "We have no test on a narrow gap among heavy atoms with 4f electrons in the core, and in our tests on 56 compounds of Tl, Pb or Bi, HSE06 without spin–orbit coupling missed the measured gap by 0.5 eV on average, and was usually too wide."}, "notes": ["Real 4f levels can lie within the gap, and absorb light below it.", "The gap with spin–orbit coupling isn't calculated, since our PAW files with 4f electrons in the core are only scalar-relativistic.", "The remaining notes are on the crystal's structure and ground state.", "Nearly all the compounds of At from which the hull is built are copies of like elements' compounds, so a missing competing phase is likelier than usual.", "Er is calculated as trivalent, with its 4f electrons held in the core, so their moment and levels are left out. Its PAW file is pslibrary's, regenerated with an added f projector that was set by agreement with VASP.", "Spin–orbit coupling, left out unless a result names it, is strong in At. In our r²SCAN tests it raised four astatides' formation energies by 0.2 eV per At atom, lowered KAtF₄'s by as much, and narrowed the astatides' gaps by up to 0.9 eV."], "caution": "Some of these results are doubtful; see the notes after them.", "structure": {"cell": {"a": 4.196, "c": 10.754}, "sites": [["Er", "2d", "1/3", "2/3", 0.1399], ["Si", "1a", 0, 0, 0], ["At", "2d", "1/3", "2/3", 0.6652]], "relaxed_in": "r²SCAN+rVV10", "starting_structure": "a guess, made by putting other elements into another crystal's structure, with its cell estimated from like compounds, by learned potentials and a fit to DFT's volumes"}, "values": {"band_gap_eV": 0.36, "gap_type": "indirect", "valence_top_at": "Γ", "conduction_bottom_at": "M", "least_direct_gap_eV": 0.92, "least_direct_gap_at": "M", "band_gap_with_spin_orbit_eV": null}, "ground_state": {"method": "r²SCAN+rVV10", "program": "our DFT code", "energy_above_hull_meV_per_atom": 0, "band_gap_eV": 0.16, "magnetic_order_without_4f_moments": "none"}, "notes_on_the_results": {"notes": ["Spin–orbit coupling, which is left out, may narrow this gap, or close or invert one so narrow.", "The remaining notes are on the crystal's structure and ground state.", "A further run in VASP shows that spin–orbit coupling may open, close or invert a gap in the ground state."]}, "run_times": {"this_property": ["Our DFT code, HSE06 single point with band energies, 2 runs (5 atoms, 144 k-points): 95 s (bands at 6 k-points) and 1.9 min (bands at 2 k-points) on 16 vCPUs (Intel Xeon)."]}}